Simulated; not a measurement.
{"series": "The dislocations of InN, each in its lowest form found", "what_changes": "the dislocation", "about": "These values are gathered from the members' own records, and the series may have further members that aren't given here. A pair of members is compared in the methods that have both. The methods disagree on it if two put it in opposite orders, each by more than any stated margin, and it's otherwise too close to tell if one is within that margin. Signs are counted likewise. A percentage is null where the mean size is within the margin. Agreement between methods doesn't show that they're right.", "quantities": [{"quantity": "the excess energy in that array, in eV for each Å of line", "methods_and_checks": ["Plane-wave PAW DFT, on periodic arrays of dislocations 1 to 4 nm apart. r²SCAN relaxed the structures, and the other methods are single points. This kind of calculation missed its check against measurements. Only 4 of 11 HSE06 level depths were within a factor of 1.5 (median error 61%), and those of partials in CdTe, ZnSe and GaN, which charge each other in these cells, were 680–850% too deep. r²SCAN matched 9 of 11 imaged forms, no better than guessing, missing AlN's edge and GaN's mixed core. Two spacings in CdTe were 1% and 11% too wide. Energies and bond lengths are unchecked."], "members": [{"member": "basal 30° Shockley partial", "note": "In r²SCAN this cell has little or no gap, so its energy and structure may depend on the few k-points along the line, and a hybrid's gap or moments there can be false.", "r²SCAN": 0.546, "HSE06": 0.596, "LAK": 0.554}, {"member": "basal 90° Shockley partial", "note": "In r²SCAN this cell has little or no gap, so its energy and structure may depend on the few k-points along the line, and a hybrid's gap or moments there can be false. A core is split or spread over 6 Å, so its parts lie nearer to the other dislocation than its middle does, and its energy depends on this cell more than a compact one's. The DFT code warned of gap_may_close in HSE06.", "r²SCAN": 0.758, "HSE06": 0.779, "LAK": 0.791}, {"member": "perfect basal screw dislocation", "note": "In r²SCAN this cell has little or no gap, so its energy and structure may depend on the few k-points along the line, and a hybrid's gap or moments there can be false.", "r²SCAN": 0.867, "HSE06": 0.945, "LAK": 0.935}, {"member": "Frank–Shockley partial", "note": "In r²SCAN this cell has little or no gap, so its energy and structure may depend on the few k-points along the line, and a hybrid's gap or moments there can be false.", "r²SCAN": 1.349, "HSE06": 1.403, "LAK": 1.395}, {"member": "threading edge (a-type) dislocation", "note": "In r²SCAN, HSE06 and LAK a filled level lies above the crystal's conduction edge. Only the small cell keeps those electrons there, and a lone core would probably give them up.", "r²SCAN": 1.602, "HSE06": 1.66, "LAK": 1.674}, {"member": "threading screw (c-type) dislocation", "note": "In r²SCAN this cell has little or no gap, so its energy and structure may depend on the few k-points along the line, and a hybrid's gap or moments there can be false. A core is split or spread over 7 Å, so its parts lie nearer to the other dislocation than its middle does, and its energy depends on this cell more than a compact one's.", "r²SCAN": 2.264, "HSE06": 2.379, "LAK": 2.37}, {"member": "threading mixed (a+c) dislocation", "note": "In r²SCAN this cell has little or no gap, so its energy and structure may depend on the few k-points along the line, and a hybrid's gap or moments there can be false. The lowest form is in two parts, which the subtracted elastic energy takes as one thin line. ", "r²SCAN": 2.464, "HSE06": 2.619, "LAK": 2.603}], "agreement": {"margin": 0.005, "all methods": {"on_each_member's_sign": {"agree": 7, "disagree": 0}, "on_each_pair's_order": {"agree": 21, "disagree": 0}}, "HSE06 against r²SCAN": {"on_each_member's_sign": {"agree": 7, "disagree": 0}, "on_each_pair's_order": {"agree": 21, "disagree": 0}, "mean_difference": 0.0759, "mean_absolute_difference_as_percent_of_the_mean_size": 5.4, "mean_absolute_difference_in_changes_between_members_as_percent_of_their_mean_size": 5.9}, "LAK against r²SCAN": {"on_each_member's_sign": {"agree": 7, "disagree": 0}, "on_each_pair's_order": {"agree": 21, "disagree": 0}, "mean_difference": 0.0674, "mean_absolute_difference_as_percent_of_the_mean_size": 4.8, "mean_absolute_difference_in_changes_between_members_as_percent_of_their_mean_size": 5.9}}}, {"quantity": "how far the array's Kohn–Sham gap lies below the crystal's, in eV", "methods_and_checks": ["Plane-wave PAW DFT, on periodic arrays of dislocations 1 to 4 nm apart. r²SCAN relaxed the structures, and the other methods are single points. This kind of calculation missed its check against measurements. Only 4 of 11 HSE06 level depths were within a factor of 1.5 (median error 61%), and those of partials in CdTe, ZnSe and GaN, which charge each other in these cells, were 680–850% too deep. r²SCAN matched 9 of 11 imaged forms, no better than guessing, missing AlN's edge and GaN's mixed core. Two spacings in CdTe were 1% and 11% too wide. Energies and bond lengths are unchecked."], "members": [{"member": "basal 30° Shockley partial", "note": "In r²SCAN this cell has little or no gap, so its energy and structure may depend on the few k-points along the line, and a hybrid's gap or moments there can be false.", "r²SCAN": 0.08, "HSE06": 0.68, "LAK": 0.23}, {"member": "basal 90° Shockley partial", "note": "In r²SCAN this cell has little or no gap, so its energy and structure may depend on the few k-points along the line, and a hybrid's gap or moments there can be false. A core is split or spread over 6 Å, so its parts lie nearer to the other dislocation than its middle does, and its energy depends on this cell more than a compact one's. The DFT code warned of gap_may_close in HSE06.", "r²SCAN": 0.04, "HSE06": 0.46, "LAK": 0.23}, {"member": "perfect basal screw dislocation", "note": "In r²SCAN this cell has little or no gap, so its energy and structure may depend on the few k-points along the line, and a hybrid's gap or moments there can be false.", "r²SCAN": 0.08, "HSE06": 0.23, "LAK": 0.17}, {"member": "Frank–Shockley partial", "note": "In r²SCAN this cell has little or no gap, so its energy and structure may depend on the few k-points along the line, and a hybrid's gap or moments there can be false.", "r²SCAN": 0.08, "HSE06": 0.68, "LAK": 0.23}, {"member": "threading edge (a-type) dislocation", "note": "In r²SCAN, HSE06 and LAK a filled level lies above the crystal's conduction edge. Only the small cell keeps those electrons there, and a lone core would probably give them up.", "r²SCAN": -0.06, "HSE06": 0.45, "LAK": 0.08}, {"member": "threading screw (c-type) dislocation", "note": "In r²SCAN this cell has little or no gap, so its energy and structure may depend on the few k-points along the line, and a hybrid's gap or moments there can be false. A core is split or spread over 7 Å, so its parts lie nearer to the other dislocation than its middle does, and its energy depends on this cell more than a compact one's.", "r²SCAN": -0.01, "HSE06": 0.46, "LAK": 0.11}, {"member": "threading mixed (a+c) dislocation", "note": "In r²SCAN this cell has little or no gap, so its energy and structure may depend on the few k-points along the line, and a hybrid's gap or moments there can be false. The lowest form is in two parts, which the subtracted elastic energy takes as one thin line. ", "r²SCAN": 0.05, "HSE06": 0.49, "LAK": 0.23}], "agreement": {"margin": 0.03, "all methods": {"on_each_member's_sign": {"agree": 5, "disagree": 1, "too_close_to_tell": 1}, "on_each_pair's_order": {"agree": 5, "disagree": 3, "too_close_to_tell": 13}}, "HSE06 against r²SCAN": {"on_each_member's_sign": {"agree": 5, "disagree": 1, "too_close_to_tell": 1}, "on_each_pair's_order": {"agree": 7, "disagree": 3, "too_close_to_tell": 11}, "mean_difference": 0.456, "mean_absolute_difference_as_percent_of_the_mean_size": 797.5, "mean_absolute_difference_in_changes_between_members_as_percent_of_their_mean_size": 278.1}, "LAK against r²SCAN": {"on_each_member's_sign": {"agree": 5, "disagree": 1, "too_close_to_tell": 1}, "on_each_pair's_order": {"agree": 10, "disagree": 1, "too_close_to_tell": 10}, "mean_difference": 0.146, "mean_absolute_difference_as_percent_of_the_mean_size": 255.0, "mean_absolute_difference_in_changes_between_members_as_percent_of_their_mean_size": 67.2}}}]}